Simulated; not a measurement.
{"reaction": "Nb(NH2)2F3 + NH3 → Nb(NH2)3F2 + HF", "what": "Protolysis in the gas: the NH2 of NH3 takes the place of F on Nb, and that leaves with its H.", "about": "One reaction of two uncharged molecules in the gas. The first is a precursor for atomic layer or chemical vapour deposition, a fragment of one or the product of its earlier exchanges, and the other a co-reactant, etchant, by-product or radical that it may meet. Such reactions run where doses overlap, and are only analogues of those on a surface. The reaction was listed by rule, so the same pair may react faster in another way, and its molecules may never have been made. Each is taken as a monomer, though some, such as BH3 and many of Al's, dimerise. Formulas show which atoms are joined, and no multiple bonds.", "method": {"program": "PySCF 2.15.1, in Gaussian basis sets with density fitting. Elements beyond Kr have scalar-relativistic core potentials, and lighter ones no relativity.", "search": "The learned potential OrbMol-v2 searched each molecule's shapes, conformers and spins. It sought the path from random guesses with the bonds half made, and by drawing the free molecules together, and followed each saddle down on both sides. Isomers of one complex are taken to interconvert freely.", "structures": "The lowest few forms of each molecule and the lowest path's saddles were relaxed in ωB97X-D3(BJ), in def2-TZVP with def2-SVP on C and H. So were that path's intermediates, and the reactants' complex and the deepest one where the potential binds them by over 34 kJ/mol, in one whole spin. That functional also gave the harmonic vibrations (by finite differences), the dipoles, the Mayer bond orders and the Hirshfeld charges, whose free atoms are spherical, spin-restricted Hartree–Fock ones.", "energies": "Single points on those structures in def2-TZVPD, with no counterpoise correction. ωB97M-V is the main method, and each molecule has the spin that is lowest in it. Open shells are unrestricted, and so is a singlet saddle, pair's complex or molecule with a partly filled d shell, where ωB97X-D3(BJ) finds that lower. Those states were tested for stability only in that functional, from which the others start. The d⁰ molecules of Cr, Ru and Os were tested too, unless a doubt says otherwise, but are taken as open shells only where all four functionals prefer that by 8 kJ/mol or more, since exact exchange favours it. Other singlet molecules are restricted and untested. r²SCAN has no exact exchange, and usually puts barriers too low. Spin–orbit coupling is left out, but for the levels of free O, OH and halogen atoms, which are from separate first-order PBE0 runs in our DFT code.", "CCSD(T)": "On restricted Hartree–Fock orbitals with a frozen core, in def2-TZVPP, plus MP2's change on going to def2-QZVPP. It isn't extrapolated to a complete basis. Transition metals' outer s and p shells, and the d shells of Ga to Br and In to I, are correlated in these valence bases with no counterpoise correction, which overbinds their saddles and complexes (by up to 26 kJ/mol, or 39%, in a few tests in MP2).", "thermal_terms": "Ideal gases at 1 bar, of rigid rotors with unscaled harmonic vibrations, each in one conformer. The entropy of modes under about 100 cm⁻¹ is damped by Grimme's formula. All the methods share these terms.", "rates": "Transition-state theory from the free reactants over each saddle, with Eckart's tunnelling. That is in series with their meeting, as hard spheres 5 Å across, and with the products' parting, by detailed balance with such a meeting (or for a single product, with its falling apart at kT/h). They're forward rates, in the limit of high pressure, with any complex in a steady state. An error of 10 kJ/mol changes one eightfold at 300 °C. The shared entropies' error can be tenfold too, and isn't in the spread."}, "known_errors": ["Against measurements on small molecules, ωB97M-V missed three of our five marks. Its reaction enthalpies are off by 7 kJ/mol on average (8%) in 27 cases with no transition metal, which passed, and by 20 (24%) in 14 with one, which missed. Its 16 rates of abstraction are off threefold on average, which passed. Its 12 other rates are off twentyfold, and their changes between like cases by 106%, which missed. The worst are its only two of transition metals: Ti(NMe2)4 with NH3 is ten million times too slow, for no known reason, and Fe(CO)4 with H2, which changes spin, 20,000 times too fast. Its 20 activation energies are off by 7 kJ/mol (42%), which missed. In that order CCSD(T), which lacks that Ti case, is off by 6%, 16%, elevenfold, eightfold and 21%. Four more cases have no calculated rate. Nearly all the rates are of silanes and germanes, and none is of Mo, W, Ru, Rh or Ir, nor of an exchange between centres, a silylation, an addition to an oxo or a transfer of O.", "In 47 random cases with a rate, most of them small, a separate search from other random starts gave one over ten times higher in 1 (2%), by 300,000 times, and over ten times lower in 2.", "DFT refines only the potential's lowest saddle for a stage, unless that fails. "], "molecules": {"Nb(NH2)2F3": {"spin": "singlet", "reacting_bonds": ["Nb–F 1.88 Å, order 0.97"], "charges_e": ["Nb +1.02"], "dipole_D": 2.8, "symmetry_number": 2}, "NH3": {"spin": "singlet", "reacting_bonds": ["H–N 1.01 Å, order 1.00"], "dipole_D": 1.7, "symmetry_number": 3}, "Nb(NH2)3F2": {"spin": "singlet", "reacting_bonds": ["Nb–N 1.98 Å, order 1.06"], "charges_e": ["Nb +0.96"], "dipole_D": 0.67, "symmetry_number": 2}, "HF": {"spin": "singlet", "reacting_bonds": ["H–F 0.93 Å, order 0.97"], "dipole_D": 1.9, "symmetry_number": 1}}, "reaction_enthalpy_at_298_K_kJ_mol": {"ωB97M-V": 88.2, "PW6B95-D3(BJ)": 85.8, "PBE0-D3(BJ)": 83.0, "r²SCAN-D4": 92.1, "CCSD(T)": 81.1, "range": "11.0 kJ/mol, 13% of their mean size", "signs": "agree"}, "of_which_zero_point_kJ_mol": -4.2, "reaction_entropy_at_298_K_J_mol_K": -10.6, "ωB97M-V_reaction_free_energy_at_1_bar_kJ_mol": {"100 °C": 92.0, "200 °C": 92.7, "300 °C": 93.2, "400 °C": 93.5}, "paths": [{"whole_spin": "singlet", "tries": 244, "path": "The lowest that one search found. A lower one may exist.", "another_search": "Those tries were in two searches, of which the other gave a fall through the same pass as a saddle here, and so only a ceiling on this rate.", "stages": [{"saddle_between": "the reactants' complex and the products' complex, by descents in DFT", "imaginary_mode_cm-1": "98i", "enthalpy_over_the_free_reactants_at_298_K_kJ_mol": {"ωB97M-V": 51.6, "PW6B95-D3(BJ)": 50.7, "PBE0-D3(BJ)": 41.4, "r²SCAN-D4": 45.7, "CCSD(T)": 49.0, "range": "10.2 kJ/mol, 21% of their mean size", "signs": "agree"}, "of_which_zero_point_kJ_mol": 5.4, "entropy_at_298_K_J_mol_K": -158.8, "parting": ["Nb–F 2.93 Å, order 0.16", "H–N 1.54 Å, order 0.20"], "forming": ["Nb–N 2.07 Å, order 0.83", "H–F 1.00 Å, order 0.76"], "charge_on_the_first_reactants_atoms_e": -0.02, "structure_Å": "Nb 0.00 0.00 0.00; F -0.74 -1.69 -0.41; F 1.18 1.28 0.75; F 1.06 0.37 -2.70; N -1.13 1.15 -1.07; H -0.90 1.37 -2.02; H -2.00 1.58 -0.76; N -0.76 -0.20 1.78; H -0.46 0.35 2.57; H -1.33 -1.00 2.04; N 1.76 -0.88 -0.66; H 1.53 -0.20 -2.02; H 1.76 -1.89 -0.75; H 2.62 -0.56 -0.23"}], "lowest_complexes_found": [{"what": "the reactants' complex", "enthalpy_over_the_free_reactants_at_298_K_kJ_mol": {"ωB97M-V": -76.7, "PW6B95-D3(BJ)": -76.4, "PBE0-D3(BJ)": -76.7, "r²SCAN-D4": -80.0, "range": "3.6 kJ/mol, 5% of their mean size", "signs": "agree"}, "entropy_at_298_K_J_mol_K": -140.7, "parting": ["Nb–F 1.93 Å, order 0.82", "H–N 1.02 Å, order 0.96"], "forming": ["Nb–N 2.38 Å, order 0.36", "H–F 2.46 Å, order 0.00"], "charge_on_the_first_reactants_atoms_e": -0.22}]}], "rates": {"°C": [100, 200, 300, 400], "log10_rate_constant_cm3_per_molecule_and_s": {"ωB97M-V": [-22.4, -20.3, -19.2, -18.3], "PW6B95-D3(BJ)": [-22.1, -20.2, -19.1, -18.3], "PBE0-D3(BJ)": [-21.5, -19.3, -18.3, -17.5], "r²SCAN-D4": [-22.7, -20.1, -18.7, -17.9], "CCSD(T)": [-21.7, -20.0, -18.9, -18.1], "range": [1.2, 1.0, 0.9, 0.8]}, "ωB97M-V_log10_chance_per_collision": [-13.1, -11.1, -10.0, -9.2], "ωB97M-V_limited_at_300_°C_by": "a saddle", "ωB97M-V_tunnelling_factor_at_the_highest_saddle": [1.0, 1.0, 1.0, 1.0]}, "run_times": ["search over shapes, conformers and spins, with the learned potential OrbMol-v2, 4 runs (2 to 12 atoms): 12 to 31 s each on 4 vCPUs (AMD EPYC, Intel Xeon).", "ωB97X-D3(BJ) relaxations and vibrations, and single points in four functionals, in PySCF, 2 runs (10 to 12 atoms): 513 to 905 s each on 8 vCPUs (Intel Xeon).", "ωB97X-D3(BJ) relaxations and vibrations, and single points in four functionals, in PySCF, 2 runs (2 to 4 atoms): 10 to 16 s each on 4 vCPUs (AMD EPYC).", "search for a reaction's path, with the learned potential OrbMol-v2, 2 runs (14 atoms): 306 to 400 s each on 16 vCPUs (AMD EPYC, Intel Xeon).", "ωB97X-D3(BJ) saddle search and vibrations, and single points in four functionals, in PySCF (14 atoms): 1,400 s on 8 vCPUs (AMD EPYC).", "ωB97X-D3(BJ) relaxation of a complex, its vibrations, and single points in four functionals, in PySCF, 2 runs (14 atoms): 606 to 931 s each on 8 vCPUs (AMD EPYC).", "CCSD(T) in a triple-zeta basis, and MP2 in that and a quadruple-zeta one, in PySCF, 3 runs (10 to 14 atoms): 950 to 2,730 s each on 16 vCPUs (AMD EPYC, Intel Xeon).", "ωB97X-D3(BJ) single points along a path, in PySCF (14 atoms): 271 s on 8 vCPUs (AMD EPYC).", "CCSD(T) in a triple-zeta basis, and MP2 in that and a quadruple-zeta one, in PySCF, 2 runs (2 to 4 atoms): 4 to 8 s each on 4 vCPUs (AMD EPYC)."]}